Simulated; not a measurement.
{"formula": "Cs3LuAs2", "space_group": "Ibam", "property": "orbital make-up of the electronic states", "method": {"name": "r²SCAN+rVV10, with Löwdin's projections of the states", "program": "our DFT code", "known_error": "In our tests on 61 crystals, our DFT code and VASP agreed within 0.05 eV on a centre and 1 point on a share nine times in ten, but another choice of orbitals often changes a share by 10 to 60% of itself, and typically moves a centre by 0.1 eV, or by 0.3 for an early metal's d and 0.7 for a metal's p."}, "notes": ["Our DFT code projects the states on free atoms' orbitals, made orthogonal by Löwdin's method, and our own script averages over energy, so counts and shares are approximate.", "A shell's centre is the mean energy of the middle 80% of its filled states, over all its element's atoms, and its marks are the means around their 10% and 90% points. Its count includes its share of the bonds, so a formally empty shell has one too.", "Energies are from the valence-band top, and states are counted down to −12 eV, or −17 for Cs 5p, Lu 5d, As 4s and As 4p. A shell may have gaps between its marks, so its centre is a mean and needn't be a level. Weight in a distant band can pull a mark far out, and the centre too.", "The shares of the highest filled and the lowest empty state are means over any states that are degenerate with them. Those within 0.3 eV can differ, since a flatter band nearby can outweigh that state.", "The empty d shell of Cs isn't projected on, so the other atoms' shares take in part of that weight.", "The d shell of Lu is wide enough to take in part of the neighbours' states, so its weight in the filled states can be too high.", "r²SCAN puts Lu's filled 4f levels too high, so their centre is too shallow.", "These states are calculated without spin–orbit coupling, which would split Cs 5p and Lu 4f."], "caution": "Some of these results are doubtful; see the notes after them.", "structure": {"cell": {"a": 8.51, "b": 15.936, "c": 7.25}, "sites": [["Cs", "4a", 0, 0, 0.25], ["Cs", "8j", 0.2315, 0.3158, 0], ["Lu", "4b", 0.5, 0, 0.25], ["As", "8j", 0.1774, 0.5923, 0]], "relaxed_in": "r²SCAN+rVV10", "starting_structure": "a guess, made by putting other elements into another crystal's structure, and relaxing or resizing it with learned potentials"}, "values": {"filled_shells": {"Cs 5p": {"electrons_per_atom": 5.9, "centre_eV": -9.81, "lower_mark_eV": -10.4, "upper_mark_eV": -9.1}, "Lu 5d": {"electrons_per_atom": 2.0, "centre_eV": null, "lower_mark_eV": null, "upper_mark_eV": -0.7}, "Lu 4f": {"electrons_per_atom": 14.0, "centre_eV": -4.45, "lower_mark_eV": -4.5, "upper_mark_eV": -4.4}, "As 4s": {"electrons_per_atom": 1.7, "centre_eV": -9.17, "lower_mark_eV": -10.4, "upper_mark_eV": -8.5}, "As 4p": {"electrons_per_atom": 4.5, "centre_eV": -1.04, "lower_mark_eV": -2.2, "upper_mark_eV": -0.6}}, "shares_within_0.3_eV_of_the_valence_band_top_percent": {"As 4p": 88, "Lu 5d": 4, "the rest": 8}, "shares_within_0.3_eV_of_the_conduction_band_bottom_percent": {"As 4s": 13, "Lu 5d": 6, "As 4p": 4, "the rest": 78}, "shares_of_the_highest_filled_state_percent": {"As 4p": 93, "Lu 5d": 1, "the rest": 6}, "shares_of_the_lowest_empty_state_percent": {"As 4s": 16, "Lu 5d": 2, "As 4p": 1, "the rest": 80}}, "ground_state": {"method": "r²SCAN+rVV10", "program": "our DFT code", "energy_above_hull_meV_per_atom": 2, "magnetic_order": "none"}, "notes_on_the_results": {"notes": ["Part of Lu 5d lies far down, among the s bands, which pull its lower mark down to −9.2 eV, and can pull its centre too, which comes out at −2.11 eV, so neither is given as a value.", "The highest energy at which Cs 5p holds most of the states is −9.15 eV, with no empty range between that and the next filled states.", "The rest of the states lies in shells that aren't named, such as most elements' outer s, or in no orbital, as between the atoms. At the conduction-band bottom it is so large that the named shells are a poor description. Most metals' empty p shells aren't projected on, so their neighbours' counts and shares take in part of that weight.", "The remaining notes are on the crystal's structure and ground state.", "At its size, the gap in r²SCAN+rVV10 is typically 20 to 40% too narrow, by our tests, and can be under half the real one."]}, "run_times": {"this_property": ["Our DFT code, r²SCAN+rVV10 single point with density of states (12 atoms, 5×5×5 k-mesh, 9×9×9 k-mesh for the density of states): 31 s on 16 vCPUs (AMD EPYC)."]}}